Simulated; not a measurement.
{"formula": "TlScTe2", "space_group": "P6_3/mmc", "property": "Bader charges", "method": {"name": "r²SCAN+rVV10, with Bader's analysis of the density", "program": "our DFT code", "known_error": "In our tests on over 100 crystals, our DFT code's and VASP's mean charges of an element differed by 0.01 e in the median, and by about 0.3 e at most, in perchlorates, where our DFT code's match a calculation with all the electrons."}, "notes": ["A Bader charge is not an oxidation state: in a salt it's usually smaller, and in an alloy it also counts how the atoms share the space.", "Our own script averages the atoms' charges, and gives any maximum of the density on a bond between two like atoms of a non-metal or metalloid to those atoms.", "The values leave out spin–orbit coupling.", "The remaining notes are on the crystal's structure and ground state.", "The ground state's two gaps alone don't show whether spin–orbit coupling has inverted the bands.", "With spin–orbit coupling a gap in r²SCAN+rVV10 is usually too narrow, unless the bands are inverted, so it needn't be nearer the real one than the gap without."], "caution": "The crystal's structure or ground state is in some doubt; see the notes after the results.", "values": {"mean_charges_e": {"Tl": 0.5, "Sc": 1.69, "Te": -1.1}, "mean_basin_volumes_Å3": {"Tl": 31.3, "Sc": 12.0, "Te": 40.5}}, "structure": {"cell": {"a": 4.204, "c": 16.247}, "sites": [["Tl", "2c", "1/3", "2/3", 0.25], ["Sc", "2a", 0, 0, 0], ["Te", "4f", "1/3", "2/3", 0.602]], "relaxed_in": "r²SCAN+rVV10", "starting_structure": "a guess, made by putting other elements into another crystal's structure, and relaxing or resizing it with learned potentials"}, "ground_state": {"method": "r²SCAN+rVV10", "program": "our DFT code", "energy_above_hull_meV_per_atom": 0, "magnetic_order": "none"}, "notes_on_the_results": {"notes": ["The remaining notes are on the crystal's structure and ground state.", "In r²SCAN+rVV10, a gap as narrow as this crystal's is often half the real one, or less."]}, "run_times": {"this_property": ["Our DFT code, r²SCAN+rVV10 single point with Bader charges (8 atoms, 243 k-points): 19 s on 4 vCPUs (Intel Xeon)."]}}